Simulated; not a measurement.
{"series": "180° walls in monolayers of CuInP₂S₆'s type, with Cu, Bi and X", "what_changes": "the element X", "about": "These values are gathered from the members' own records, and the series may have further members that aren't given here. A pair of members is compared in the methods that have both. The methods disagree on it if two put it in opposite orders, each by more than any stated margin, and it's otherwise too close to tell if one is within that margin. Signs are counted likewise. A percentage is null where the mean size is within the margin. Agreement between methods doesn't show that they're right.", "quantities": [{"quantity": "the lower wall's energy in the wider stripes, in meV/Å", "methods_and_checks": ["Plane-wave PAW DFT in VASP, for free-standing layers with static nuclei, each in its method's own structure. Each layer's type of structure is assumed, and it may never have been made in that form. These walls weren't checked against measurements."], "members": [{"member": "CuBiP₂Se₆", "note": "Its own record lists a doubt.", "r²SCAN+rVV10": 0.5}, {"member": "CuBiP₂S₆", "r²SCAN+rVV10": -2.48, "PBEsol": -3.35, "LDA": -3.46}]}]}